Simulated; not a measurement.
{"material": "Pbam Bi₂Al₄O₉(100) on I-4 BAsO₄(100)", "family": "junctions of semiconductors and insulators", "design": {"substrate": "BAsO4", "film": "Bi2Al4O9", "fit": 1}, "method": "One abrupt interface between two stoichiometric slabs in vacuum, at 0 K, with the film strained to the substrate. Indices are on the axes of each space group's standard setting. Each crystal was relaxed beforehand in r²SCAN+rVV10 in VASP. The learned potential PET-MAD ranked its faces and endings, and with D3 chose the arrangement, and but for magnetic metals and some other magnets set the film's thinning and inner displacements and each slab's far face, which DFT holds as they are. r²SCAN+rVV10 in our DFT code (PAW, 480 eV, dipole correction) relaxed up to 6 Å on each side of the interface, and the same atoms of each slab alone, for up to three pairs of endings. The values are those of the pair with the highest work of separation less the cost of its two cuts, which is the potential's less what the bare slabs gain in DFT. Band edges are those of the unstrained bulk crystals in HSE06, plus any spin–orbit shift from r²SCAN in VASP, lined up by the atoms' potentials in each slab's middle, and followed to the interface along any field there.", "check_against_measurements": {"summary": "The valence offsets were compared with published measurements on 103 pairs, whatever face was measured, and the conduction offsets on 40, many of them derived from measured gaps. They were 0.91 and 0.93 eV off (root mean square). Half of the valence offsets were within 0.38 eV, but 19 missed by over 1 eV, and the worst by 3.9 eV. Sorted afterwards, those with a face that is said to be made neutral by a partly filled plane, or with a warning of a field, did no better than predicting no change, and those with a gap of over 6 eV were about 1.2 eV off. The work and the dipole are unchecked. About a fifth of the library was added after this comparison: most of its magnets, ordered alloys and semimetals, every crystal of over 24 atoms, and those with Pr, Nd or a noble gas.", "properties": {"valence offset": {"bar": "missed, with a mean error in a change of 0.92 eV, against a bar of 0.35 and 1.76 for predicting no change", "least_change_taken_as_resolved": "0.95 eV"}, "conduction offset": {"bar": "missed, with a mean error in a change of 0.70 eV, against a bar of 0.35 and 1.42 for predicting no change", "least_change_taken_as_resolved": "0.95 eV"}}}, "known_limit": "Our DFT code often warns that a k-mesh, which is shifted off Γ, lacks the crystal's symmetry. For 107 bulk crystals with that warning, the HSE06 gaps were within 0.1 eV of VASP's. Its effect on the slabs is untested.", "warnings": ["Only those faces of Bi₂Al₄O₉ that have small cells were tried, so it may have one of lower energy.", "Nothing tests how far the two crystals would react in time, or whether this interface could be grown. Other faces, endings or oxygen contents can give very different values."], "caution": "Some of these results are doubtful; see the notes after them.", "substrate": {"formula": "BAsO4", "space_group": "I-4", "lattice_lengths_A": [4.447, 4.447, 6.805], "face": "(100)", "cells_in_the_ending": 1, "outer_planes_before_relaxing": "O, O at 0.5 Å, BAs at 1.2 Å, O₂ at 2.1 Å (the cut goes through a plane of O₃, and leaves it partly filled, with O)", "on_the_relaxed_bare_face": "each element's outermost atom lies at a depth of 0.0 Å for O, 1.1 Å for As and 1.6 Å for B", "hse06_gap_eV": 6.74, "r2scan_rvv10_gap_without_spin_orbit_coupling_eV": 5.36, "spin_orbit_coupling_included": true, "bare_ionisation_energy_eV": 11.2, "bare_electron_affinity_eV": 4.46}, "film": {"formula": "Bi2Al4O9", "space_group": "Pbam", "lattice_lengths_A": [7.695, 8.102, 5.677], "face": "(100)", "cells_in_the_ending": 1, "outer_planes_before_relaxing": "Bi, AlO₄ at 1.5 Å, Al₂O at 2.6 Å", "on_the_relaxed_bare_face": "each element's outermost atom lies at a depth of 0.0 Å for Bi, 1.0 Å for O and 1.9 Å for Al", "note": "The lattice lengths are the unstrained crystal's, and the bare levels the strained film's.", "hse06_gap_eV": 3.86, "r2scan_rvv10_gap_without_spin_orbit_coupling_eV": 3.17, "spin_orbit_coupling_included": true, "bare_ionisation_energy_eV": 5.83, "bare_electron_affinity_eV": 1.97}, "fit": "2 cells of Bi₂Al₄O₉(100) on 3 of BAsO₄(100), with [010] along [011], in 90.8 Å² and 312 atoms; the film is strained by +3.2% and −4.4% in the plane and +0.6% along its normal", "values": {"valence_offset_eV": 5.43, "conduction_offset_eV": 2.54, "work_of_separation_J_per_m2": 0.11, "shortest_distance_across_A": 3.02, "interface_dipole_eV": 0.06, "alignment": "staggered (type II), with the lower conduction edge in BAsO₄ and the higher valence edge in Bi₂Al₄O₉"}, "standard_errors": {}, "definitions": {"valence_offset_eV": "The film's valence edge less the substrate's.", "conduction_offset_eV": "The film's conduction edge less the substrate's.", "work_of_separation_J_per_m2": "The energy to part the interface into two relaxed slabs, with the film still strained.", "shortest_distance_across_A": "The shortest distance between an atom of the substrate and one of the film.", "interface_dipole_eV": "How far joining raises the film's levels against the substrate's, from where a common vacuum level puts them."}, "search": ["the learned potential PET-MAD, with D3's dispersion, relaxed 32 placings, and has a work of separation of 0.33 J/m² for this one", "BAsO₄ ends, before relaxing and in one cell of its face, in O, O at 0.5 Å, BAs at 1.2 Å, O₂ at 2.1 Å (the cut goes through a plane of O₃, and leaves it partly filled, with O)", "Bi₂Al₄O₉ ends, before relaxing and in one cell of its face, in Bi, AlO₄ at 1.5 Å, Al₂O at 2.6 Å"], "other_endings": [], "bonding": "shortest distance across 3.02 Å (Bi–O, the film's atom first); contacts within 1.17 times their covalent radii and 0.7 Å of both atoms' shortest: none", "structure": {"cell_A": [[4.447, 6.805, 0.0], [-8.894, 6.805, 0.0], [0.0, 0.0, 56.0]], "symbols": "O O B As O O O O B As O O O O B As O O O O B As O O O O B As O O O O B As O O O O B As O O O O B As O O O O B As O O O O B As O O O O B As O O O O B As O O O O B As O O O O B As O O O O B As O O O O B As O O O O B As O O O O B As O O O O B As O O O O B As O O O O B As O O O O B As O O O O B As O O O O B As O O O O B As O O O O B As O O O O B As O O Bi Al O O O O Al Al O O O O O Al Bi Bi Al O O O O Al Al O O O O O Al Bi Bi Al O O O O Al Al O O O O O Al Bi Bi Al O O O O Al Al O O O O O Al Bi Bi Al O O O O Al Al O O O O O Al Bi Bi Al O O O O Al Al O O O O O Al Bi Bi Al O O O O Al Al O O O O O Al Bi Bi Al O O O O Al Al O O O O O Al Bi Bi Al O O O O Al Al O O O O O Al Bi Bi Al O O O O Al Al O O O O O Al Bi", "substrate_atoms": 162, "positions_from_the_learned_potential_A": [[-1.49, 10.86, 6.65], [-3.52, 12.74, 7.34], [-4.31, 6.54, 8.28], [-2.17, 11.75, 7.79], [-5.6, 6.2, 8.53], [-3.75, 7.59, 8.99], [-2.9, 11.06, 9.19], [-1.25, 9.41, 9.47], [-2.23, 10.25, 10.17], [-4.48, 8.53, 10.22], [-3.24, 9.44, 10.9], [-1.5, 11.01, 11.2], [-0.73, 7.6, 11.44], [-3.45, 12.81, 11.7], [-4.45, 6.8, 12.43], [-6.67, 5.1, 12.43], [-5.44, 6.01, 13.16], [-3.71, 7.6, 13.42], [-2.96, 11.01, 13.66], [-1.23, 9.41, 13.92], [-2.22, 10.21, 14.65], [-4.45, 8.51, 14.65], [-3.22, 9.41, 15.39], [-1.49, 11.01, 15.65], [-0.73, 7.6, 15.88], [-3.46, 12.81, 16.14], [-4.45, 6.8, 16.88], [-2.22, 11.91, 16.88], [-5.44, 6.01, 17.61], [-3.71, 7.6, 17.87], [-2.96, 11.01, 18.11], [-1.23, 9.41, 18.37], [-2.22, 10.21, 19.1], [-4.45, 8.51, 19.1], [-3.22, 9.41, 19.83], [-1.49, 11.01, 20.09], [-0.73, 7.6, 20.33], [-3.46, 12.81, 20.59], [-4.46, 6.8, 21.31], [-2.23, 11.91, 21.31], [-5.45, 6.01, 22.05], [-3.71, 7.59, 22.32], [-2.95, 11.02, 22.56], [-1.23, 9.43, 22.85], [-2.23, 10.24, 23.57], [-4.42, 8.53, 23.51], [-3.22, 9.42, 24.29], [-1.54, 11.05, 24.56], [-0.7, 7.59, 24.77], [-7.73, 6.23, 25.2], [-4.58, 6.55, 25.47], [-2.27, 11.78, 25.92], [-5.36, 5.94, 26.41], [-2.97, 10.9, 27.07], [-5.94, 10.86, 6.65], [0.92, 5.93, 7.34], [-4.31, 13.34, 8.28], [2.28, 4.95, 7.79], [3.29, 6.2, 8.53], [-8.19, 7.59, 8.99], [1.55, 4.26, 9.19], [-5.69, 9.41, 9.47], [2.21, 3.44, 10.17], [-0.03, 1.73, 10.22], [1.21, 2.64, 10.9], [-5.95, 11.01, 11.2], [-5.18, 7.6, 11.44], [0.99, 6.01, 11.7], [0.0, 0.0, 12.43], [2.22, 5.1, 12.43], [3.46, 6.01, 13.16], [-8.16, 7.6, 13.42], [1.49, 4.2, 13.66], [-5.68, 9.41, 13.92], [2.22, 3.4, 14.65], [0.0, 1.7, 14.65], [1.23, 2.6, 15.39], [-5.94, 11.01, 15.65], [-5.18, 7.6, 15.88], [0.99, 6.01, 16.14], [0.0, 0.0, 16.88], [2.22, 5.1, 16.88], [3.46, 6.01, 17.61], [-8.16, 7.6, 17.87], [1.49, 4.2, 18.11], [-5.68, 9.41, 18.37], [2.22, 3.4, 19.1], [0.0, 1.7, 19.1], [1.23, 2.6, 19.83], [-5.94, 11.01, 20.09], [-5.18, 7.6, 20.33], [0.99, 6.01, 20.59], [4.44, 6.8, 21.3], [2.23, 5.11, 21.31], [3.45, 6.01, 22.05], [-8.16, 7.6, 22.32], [1.51, 4.22, 22.56], [-5.67, 9.43, 22.84], [2.23, 3.44, 23.55], [0.03, 1.76, 23.5], [1.24, 2.63, 24.28], [-5.96, 11.04, 24.56], [-5.14, 7.61, 24.77], [1.13, 6.16, 25.16], [-4.57, 13.4, 25.45], [2.19, 4.97, 25.9], [3.53, 5.98, 26.38], [1.65, 4.14, 27.18], [-1.49, 4.06, 6.65], [-3.52, 5.93, 7.34], [0.14, 6.54, 8.28], [-2.17, 4.95, 7.79], [-1.15, 6.2, 8.53], [0.7, 7.59, 8.99], [-2.9, 4.26, 9.19], [-1.25, 2.6, 9.47], [-2.23, 3.44, 10.17], [-0.03, 8.53, 10.22], [-3.24, 2.64, 10.9], [-1.5, 4.21, 11.2], [-0.73, 0.8, 11.44], [-3.45, 6.01, 11.7], [0.0, 6.8, 12.43], [-2.22, 5.1, 12.43], [-0.99, 6.01, 13.16], [0.73, 7.6, 13.42], [-2.96, 4.2, 13.66], [-1.23, 2.6, 13.92], [-2.22, 3.4, 14.65], [-0.0, 8.51, 14.65], [-3.22, 2.6, 15.39], [-1.49, 4.2, 15.65], [-0.73, 0.8, 15.88], [-3.46, 6.01, 16.14], [0.0, 6.8, 16.88], [-2.22, 5.1, 16.88], [-0.99, 6.01, 17.61], [0.73, 7.6, 17.87], [-2.96, 4.2, 18.11], [-1.23, 2.6, 18.37], [-2.22, 3.4, 19.1], [0.0, 8.51, 19.1], [-3.22, 2.6, 19.83], [-1.49, 4.2, 20.09], [-0.73, 0.8, 20.33], [-3.46, 6.01, 20.59], [-0.01, 6.79, 21.3], [-2.23, 5.1, 21.31], [-1.0, 6.0, 22.05], [0.73, 7.59, 22.32], [-2.96, 4.21, 22.56], [-1.23, 2.64, 22.83], [-2.23, 3.44, 23.56], [0.02, 8.53, 23.51], [-3.22, 2.6, 24.28], [-1.55, 4.24, 24.57], [-0.69, 0.84, 24.76], [-3.29, 6.2, 25.21], [-0.16, 6.52, 25.44], [-2.3, 4.93, 25.94], [-0.93, 5.91, 26.4], [-2.99, 4.07, 27.09], [-4.22, 3.51, 49.35], [-5.53, 6.1, 47.38], [-0.38, 8.53, 48.33], [-2.37, 10.37, 48.07], [-4.26, 5.13, 48.08], [-7.0, 6.25, 48.31], [-3.39, 11.54, 47.18], [-1.45, 9.29, 47.15], [-5.08, 7.62, 46.75], [-4.21, 10.34, 45.97], [-2.31, 8.28, 46.02], [-6.38, 5.19, 46.04], [-0.02, 9.58, 46.06], [-4.03, 8.57, 45.78], [-3.12, 4.57, 45.69], [-0.83, 7.99, 44.42], [-6.16, 5.27, 44.25], [-2.03, 6.22, 44.23], [-4.22, 8.1, 44.13], [-6.75, 6.93, 43.96], [-4.43, 5.29, 44.1], [-3.54, 6.69, 43.14], [-5.68, 8.34, 43.07], [-2.39, 10.92, 43.11], [-2.54, 8.09, 42.16], [-4.81, 9.74, 42.11], [-5.0, 6.93, 42.04], [-2.73, 5.36, 42.0], [-3.06, 9.8, 41.95], [-3.91, 3.56, 41.82], [-1.68, 6.96, 40.53], [-5.29, 6.39, 40.39], [-0.5, 8.76, 40.35], [-2.78, 10.33, 40.31], [-4.77, 4.68, 40.18], [-7.04, 6.34, 40.24], [-3.46, 11.74, 39.27], [-1.32, 10.09, 39.2], [-4.62, 7.52, 39.24], [-4.46, 10.35, 38.29], [-2.19, 8.69, 38.24], [-2.0, 11.5, 38.17], [0.17, 9.67, 38.13], [-3.94, 8.63, 38.08], [-3.09, 4.67, 37.95], [-0.87, 8.07, 36.66], [-6.16, 5.23, 36.52], [-2.05, 6.26, 36.47], [-4.22, 8.09, 36.44], [-6.68, 6.94, 36.31], [-4.41, 5.29, 36.37], [-3.54, 6.69, 35.4], [-5.68, 8.34, 35.33], [-2.39, 10.92, 35.37], [-2.47, 8.09, 34.54], [-4.8, 9.73, 34.37], [-5.01, 6.92, 34.36], [-2.75, 5.4, 34.25], [-3.06, 9.74, 34.23], [-3.94, 3.61, 34.02], [-1.65, 7.06, 32.77], [-5.18, 6.43, 32.7], [-0.28, 8.82, 32.43], [-2.81, 9.77, 32.46], [-5.03, 4.67, 32.51], [-6.88, 6.78, 32.41], [-3.31, 12.59, 31.27], [-1.4, 10.28, 31.28], [-4.05, 7.34, 31.77], [-5.0, 9.84, 30.54], [-2.23, 8.78, 30.17], [-2.41, 11.45, 30.41], [0.05, 9.9, 30.16], [-3.68, 8.88, 31.12], [-0.56, 8.16, 29.08], [-8.66, 6.91, 49.35], [-1.08, 2.7, 47.38], [-4.83, 11.93, 48.33], [2.07, 6.97, 48.07], [0.19, 1.73, 48.08], [-2.55, 2.85, 48.31], [1.06, 8.14, 47.18], [3.0, 5.89, 47.15], [-0.63, 4.22, 46.75], [0.24, 6.94, 45.97], [2.14, 4.88, 46.02], [-1.93, 1.79, 46.04], [-4.46, 12.99, 46.06], [0.42, 5.17, 45.78], [-7.56, 7.97, 45.69], [-5.28, 11.39, 44.42], [-1.71, 1.87, 44.25], [-6.48, 9.62, 44.23], [0.23, 4.69, 44.13], [-2.3, 3.53, 43.96], [0.02, 1.89, 44.1], [0.9, 3.29, 43.14], [-1.23, 4.94, 43.07], [2.06, 7.51, 43.11], [1.91, 4.68, 42.16], [-0.37, 6.34, 42.11], [-0.55, 3.53, 42.04], [-7.17, 8.76, 42.0], [1.38, 6.39, 41.95], [-8.36, 6.96, 41.82], [-6.13, 10.36, 40.53], [-0.84, 2.99, 40.39], [-4.95, 12.17, 40.35], [1.67, 6.93, 40.31], [-0.32, 1.28, 40.18], [-2.59, 2.93, 40.24], [0.99, 8.34, 39.27], [3.13, 6.69, 39.2], [-0.17, 4.11, 39.24], [-0.01, 6.94, 38.29], [2.26, 5.29, 38.24], [2.45, 8.1, 38.17], [-4.27, 13.07, 38.13], [0.51, 5.23, 38.08], [-7.54, 8.07, 37.95], [-5.32, 11.47, 36.66], [-1.71, 1.83, 36.52], [-6.5, 9.67, 36.47], [0.22, 4.69, 36.44], [-2.24, 3.54, 36.31], [0.04, 1.89, 36.37], [0.9, 3.29, 35.4], [-1.23, 4.94, 35.33], [2.06, 7.51, 35.37], [1.99, 4.71, 34.55], [-0.35, 6.34, 34.41], [-0.56, 3.52, 34.35], [-7.19, 8.81, 34.25], [1.39, 6.35, 34.22], [-8.39, 7.04, 33.99], [-6.11, 10.5, 32.75], [-0.74, 3.05, 32.68], [-4.71, 12.25, 32.4], [1.63, 6.42, 32.45], [-0.56, 1.29, 32.47], [-2.46, 3.34, 32.44], [1.13, 9.13, 31.32], [3.06, 6.87, 31.23], [0.29, 4.04, 31.74], [-0.5, 6.55, 30.41], [2.27, 5.35, 30.24], [2.05, 8.05, 30.39], [-4.39, 13.31, 30.09], [0.76, 5.55, 31.07], [-5.0, 11.41, 29.12]], "relaxed_positions_A": [[-1.49, 10.86, 6.65], [-3.52, 12.74, 7.34], [-4.31, 6.54, 8.28], [-2.17, 11.75, 7.79], [-5.6, 6.2, 8.53], [-3.75, 7.59, 8.99], [-2.9, 11.06, 9.19], [-1.25, 9.41, 9.47], [-2.23, 10.25, 10.17], [-4.48, 8.53, 10.22], [-3.24, 9.44, 10.9], [-1.5, 11.01, 11.2], [-0.73, 7.6, 11.44], [-3.45, 12.81, 11.7], [-4.45, 6.8, 12.43], [-6.67, 5.1, 12.43], [-5.44, 6.01, 13.16], [-3.71, 7.6, 13.42], [-2.96, 11.01, 13.66], [-1.23, 9.41, 13.92], [-2.22, 10.21, 14.65], [-4.45, 8.51, 14.65], [-3.22, 9.41, 15.39], [-1.49, 11.01, 15.65], [-0.73, 7.6, 15.88], [-3.46, 12.81, 16.14], [-4.45, 6.8, 16.88], [-2.22, 11.91, 16.88], [-5.44, 6.01, 17.61], [-3.71, 7.6, 17.87], [-2.96, 11.01, 18.11], [-1.23, 9.41, 18.37], [-2.22, 10.21, 19.1], [-4.45, 8.51, 19.1], [-3.22, 9.41, 19.83], [-1.49, 11.01, 20.09], [-0.73, 7.6, 20.33], [-3.46, 12.81, 20.59], [-4.45, 6.8, 21.32], [-2.23, 11.9, 21.32], [-5.45, 6.0, 22.04], [-3.72, 7.59, 22.32], [-2.96, 11.0, 22.53], [-1.22, 9.42, 22.84], [-2.22, 10.24, 23.57], [-4.42, 8.52, 23.53], [-3.21, 9.41, 24.28], [-1.54, 11.08, 24.52], [-0.71, 7.59, 24.76], [-7.7, 6.25, 25.2], [-4.55, 6.55, 25.48], [-2.26, 11.78, 25.93], [-5.33, 5.91, 26.4], [-2.95, 10.84, 27.02], [-5.94, 10.86, 6.65], [0.92, 5.93, 7.34], [-4.31, 13.34, 8.28], [2.28, 4.95, 7.79], [3.29, 6.2, 8.53], [-8.19, 7.59, 8.99], [1.55, 4.26, 9.19], [-5.69, 9.41, 9.47], [2.21, 3.44, 10.17], [-0.03, 1.73, 10.22], [1.21, 2.64, 10.9], [-5.95, 11.01, 11.2], [-5.18, 7.6, 11.44], [0.99, 6.01, 11.7], [0.0, 0.0, 12.43], [2.22, 5.1, 12.43], [3.46, 6.01, 13.16], [-8.16, 7.6, 13.42], [1.49, 4.2, 13.66], [-5.68, 9.41, 13.92], [2.22, 3.4, 14.65], [0.0, 1.7, 14.65], [1.23, 2.6, 15.39], [-5.94, 11.01, 15.65], [-5.18, 7.6, 15.88], [0.99, 6.01, 16.14], [0.0, 0.0, 16.88], [2.22, 5.1, 16.88], [3.46, 6.01, 17.61], [-8.16, 7.6, 17.87], [1.49, 4.2, 18.11], [-5.68, 9.41, 18.37], [2.22, 3.4, 19.1], [0.0, 1.7, 19.1], [1.23, 2.6, 19.83], [-5.94, 11.01, 20.09], [-5.18, 7.6, 20.33], [0.99, 6.01, 20.59], [4.44, 6.8, 21.32], [2.22, 5.1, 21.32], [3.45, 6.0, 22.04], [-8.16, 7.6, 22.31], [1.49, 4.19, 22.53], [-5.66, 9.42, 22.84], [2.23, 3.43, 23.56], [0.03, 1.74, 23.51], [1.24, 2.61, 24.27], [-5.99, 11.07, 24.52], [-5.14, 7.59, 24.77], [1.16, 6.22, 25.17], [-4.55, 13.37, 25.45], [2.18, 4.97, 25.91], [3.55, 5.93, 26.37], [1.57, 4.09, 27.09], [-1.49, 4.06, 6.65], [-3.52, 5.93, 7.34], [0.14, 6.54, 8.28], [-2.17, 4.95, 7.79], [-1.15, 6.2, 8.53], [0.7, 7.59, 8.99], [-2.9, 4.26, 9.19], [-1.25, 2.6, 9.47], [-2.23, 3.44, 10.17], [-0.03, 8.53, 10.22], [-3.24, 2.64, 10.9], [-1.5, 4.21, 11.2], [-0.73, 0.8, 11.44], [-3.45, 6.01, 11.7], [0.0, 6.8, 12.43], [-2.22, 5.1, 12.43], [-0.99, 6.01, 13.16], [0.73, 7.6, 13.42], [-2.96, 4.2, 13.66], [-1.23, 2.6, 13.92], [-2.22, 3.4, 14.65], [0.0, 8.51, 14.65], [-3.22, 2.6, 15.39], [-1.49, 4.2, 15.65], [-0.73, 0.8, 15.88], [-3.46, 6.01, 16.14], [0.0, 6.8, 16.88], [-2.22, 5.1, 16.88], [-0.99, 6.01, 17.61], [0.73, 7.6, 17.87], [-2.96, 4.2, 18.11], [-1.23, 2.6, 18.37], [-2.22, 3.4, 19.1], [0.0, 8.51, 19.1], [-3.22, 2.6, 19.83], [-1.49, 4.2, 20.09], [-0.73, 0.8, 20.33], [-3.46, 6.01, 20.59], [-0.01, 6.8, 21.32], [-2.23, 5.1, 21.32], [-1.0, 6.0, 22.04], [0.72, 7.59, 22.32], [-2.97, 4.19, 22.54], [-1.22, 2.63, 22.83], [-2.22, 3.43, 23.57], [0.02, 8.52, 23.53], [-3.21, 2.59, 24.27], [-1.55, 4.26, 24.53], [-0.7, 0.8, 24.74], [-3.26, 6.24, 25.22], [-0.13, 6.53, 25.46], [-2.28, 4.94, 25.95], [-0.89, 5.89, 26.39], [-2.98, 4.03, 27.05], [-4.21, 3.51, 49.37], [-5.52, 6.1, 47.41], [-0.38, 8.52, 48.35], [-2.37, 10.36, 48.09], [-4.25, 5.13, 48.1], [-6.99, 6.25, 48.33], [-3.38, 11.53, 47.2], [-1.44, 9.29, 47.17], [-5.07, 7.62, 46.77], [-4.2, 10.33, 45.99], [-2.3, 8.28, 46.04], [-6.37, 5.19, 46.06], [-0.01, 9.58, 46.08], [-4.02, 8.57, 45.8], [-3.11, 4.56, 45.71], [-0.82, 7.98, 44.44], [-6.15, 5.27, 44.27], [-2.02, 6.21, 44.25], [-4.21, 8.09, 44.15], [-6.74, 6.92, 43.98], [-4.42, 5.29, 44.12], [-3.54, 6.68, 43.16], [-5.67, 8.33, 43.09], [-2.38, 10.91, 43.13], [-2.53, 8.08, 42.18], [-4.81, 9.73, 42.13], [-4.99, 6.93, 42.06], [-2.72, 5.36, 42.02], [-3.06, 9.79, 41.97], [-3.9, 3.55, 41.84], [-1.68, 6.95, 40.55], [-5.28, 6.39, 40.41], [-0.49, 8.76, 40.37], [-2.77, 10.33, 40.33], [-4.76, 4.68, 40.21], [-7.03, 6.33, 40.26], [-3.45, 11.74, 39.29], [-1.31, 10.08, 39.23], [-4.61, 7.51, 39.26], [-4.45, 10.34, 38.31], [-2.18, 8.68, 38.26], [-1.99, 11.49, 38.19], [0.18, 9.66, 38.15], [-3.93, 8.63, 38.1], [-3.08, 4.66, 37.97], [-0.86, 8.06, 36.68], [-6.15, 5.23, 36.54], [-2.04, 6.26, 36.5], [-4.22, 8.09, 36.46], [-6.68, 6.94, 36.33], [-4.4, 5.28, 36.39], [-3.54, 6.68, 35.42], [-5.67, 8.33, 35.35], [-2.38, 10.91, 35.39], [-2.46, 8.08, 34.53], [-4.79, 9.72, 34.39], [-5.0, 6.93, 34.37], [-2.75, 5.4, 34.26], [-3.05, 9.74, 34.25], [-3.95, 3.63, 34.07], [-1.63, 7.04, 32.81], [-5.18, 6.43, 32.72], [-0.3, 8.83, 32.43], [-2.84, 9.77, 32.46], [-5.07, 4.67, 32.53], [-6.88, 6.8, 32.45], [-3.32, 12.62, 31.33], [-1.43, 10.29, 31.3], [-4.06, 7.29, 31.74], [-4.99, 9.77, 30.49], [-2.2, 8.77, 30.17], [-2.48, 11.46, 30.41], [0.04, 9.96, 30.18], [-3.67, 8.84, 31.12], [-0.49, 8.15, 29.16], [-8.66, 6.91, 49.37], [-1.07, 2.69, 47.41], [-4.82, 11.92, 48.35], [2.08, 6.96, 48.09], [0.2, 1.73, 48.1], [-2.54, 2.84, 48.33], [1.07, 8.13, 47.2], [3.01, 5.88, 47.17], [-0.63, 4.22, 46.77], [0.25, 6.93, 45.99], [2.15, 4.88, 46.04], [-1.92, 1.79, 46.06], [-4.46, 12.98, 46.08], [0.43, 5.17, 45.8], [-7.55, 7.96, 45.71], [-5.27, 11.38, 44.44], [-1.71, 1.86, 44.27], [-6.47, 9.61, 44.25], [0.24, 4.69, 44.15], [-2.29, 3.52, 43.98], [0.03, 1.89, 44.12], [0.91, 3.28, 43.16], [-1.23, 4.93, 43.09], [2.07, 7.51, 43.13], [1.91, 4.68, 42.18], [-0.36, 6.33, 42.13], [-0.55, 3.52, 42.06], [-7.17, 8.76, 42.02], [1.39, 6.39, 41.97], [-8.35, 6.95, 41.84], [-6.12, 10.36, 40.55], [-0.84, 2.99, 40.41], [-4.94, 12.16, 40.37], [1.68, 6.93, 40.33], [-0.31, 1.27, 40.21], [-2.58, 2.93, 40.26], [1.0, 8.33, 39.29], [3.13, 6.68, 39.23], [-0.16, 4.11, 39.26], [-0.01, 6.94, 38.31], [2.27, 5.28, 38.26], [2.46, 8.09, 38.19], [-4.27, 13.06, 38.15], [0.52, 5.23, 38.1], [-7.53, 8.06, 37.97], [-5.31, 11.47, 36.68], [-1.7, 1.82, 36.54], [-6.49, 9.66, 36.5], [0.23, 4.69, 36.46], [-2.23, 3.53, 36.33], [0.04, 1.88, 36.39], [0.91, 3.28, 35.42], [-1.23, 4.93, 35.35], [2.07, 7.51, 35.39], [1.99, 4.69, 34.54], [-0.34, 6.33, 34.41], [-0.55, 3.53, 34.36], [-7.19, 8.81, 34.26], [1.4, 6.35, 34.24], [-8.4, 7.05, 34.05], [-6.09, 10.48, 32.8], [-0.75, 3.05, 32.7], [-4.72, 12.25, 32.42], [1.6, 6.42, 32.45], [-0.59, 1.29, 32.5], [-2.46, 3.36, 32.47], [1.11, 9.18, 31.35], [3.03, 6.9, 31.26], [0.29, 3.99, 31.72], [-0.49, 6.47, 30.36], [2.28, 5.37, 30.23], [1.99, 8.08, 30.38], [-4.39, 13.36, 30.14], [0.76, 5.51, 31.08], [-4.91, 11.42, 29.24]], "largest_force_eV_per_A": 0.034}, "notes_on_the_results": {"warnings": ["BAsO₄'s bare levels, and so the dipole, are those of its partly filled plane, and may be far from a real surface's. So may the line-up, where the crystals hardly bond."]}, "run_times": ["structure search with the learned potential PET-MAD and D3 (312 atoms): 1,163 s on 16 vCPUs (AMD EPYC).", "r²SCAN+rVV10 potentials and edges of a bulk crystal in our DFT code, 2 runs (6 to 30 atoms): 5 to 7 s each on 16 vCPUs (AMD EPYC).", "HSE06 band edges of a bulk crystal in our DFT code (6 atoms): 12 s on 16 vCPUs (Intel Xeon).", "HSE06 band edges of a bulk crystal in our DFT code (30 atoms): 16 s on 60 vCPUs (AMD EPYC).", "r²SCAN+rVV10 relaxation of a slab in our DFT code, 3 runs (150 to 312 atoms): 113 to 619 s each on 16 vCPUs (Intel Xeon).", "r²SCAN+rVV10 single point of a slab in our DFT code, 3 runs (150 to 312 atoms): 173 to 643 s each on 16 vCPUs (Intel Xeon)."]}